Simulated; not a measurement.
{"property": "nucleation of a metal on a surface: a small cluster", "metal": "Ni", "atoms": 2, "substrate": "bare Ge(100), with buckled dimers (p(2×2))", "series": ["Ni clusters on bare Ge(100), with buckled dimers (p(2×2)), by the number of atoms", "Clusters of 2 atoms on bare Ge(100), with buckled dimers (p(2×2)), by the metal", "Clusters of 2 Ni atoms, by the substrate"], "slab": "The slab was cut from the bulk crystal, with 7 atomic layers and an H-capped back. The lowest 2 layers and their H are held. Its cell has 72 atoms. The p(2×2) buckling stands in for the real face's closely related c(4×2).", "method": "Plane-wave PAW DFT, with a dipole correction, a 2×2 k-mesh shifted off Γ and 0.03 eV of Gaussian smearing, from which the energies are extrapolated to none. r²SCAN+rVV10 (cutoff 510 eV) chose the structures. PBEsol (510 eV) and rev-vdW-DF2 (510 eV) relaxed those again wherever they give a value, with no wider search. All are on r²SCAN+rVV10's lattice. HSE06+D3(BJ) (510 eV) gives single points on r²SCAN+rVV10's structures. In the DFT code each final energy had a search for lower electronic states with collinear spins, which doesn't try every magnetic order. There is no spin–orbit, zero-point or thermal term, and no vibrations were calculated. The free atom is in each method's lowest state, which needn't be the real atom's.", "search": "The learned potentials PET-MAD-S v1.6.0 and PET-OMat-S v1.0.0 (with D3) and a third one relaxed 486 random, grown and altered starts, some of them as deep as the lone adatom, and any that split or came within 4.3 Å of its periodic image was dropped. r²SCAN+rVV10 at 450 eV on a 1×1 k-mesh shifted off Γ began to relax 16 of their low structures, and went on with 3, of which 1 had the full settings. A potential also chose some of the relaxations' steps, but every structure here ends on DFT's own forces (at most 0.06 eV/Å, or 0.08 in the other relaxed methods). The lone adatom was relaxed from a structure that another search had found.", "definitions": "On the learned potentials most of this metal's clusters break bonds of this surface, so flat and heaped ones aren't compared. The energies are of the lowest structure that was met by relaxing clusters onto the surface, and include any reaction, so the binding against free atoms is only a lower bound. A positive binding is a gain.", "known_errors": "This method missed our own marks against measurements. In r²SCAN+rVV10, dimers' binding on metals had a median error of 47% (0.09 eV; always guessing the measured median gives 34%), too strong in 6 of 14, with the right sign in 10 of 11 changes over 0.1 eV. Lone atoms' binding, nearly all on metals, had a median error of 26% (0.53 eV; always guessing the measured median gives 15%), too strong in 21 of 26, with the right sign in 48 of 62 changes over 0.1 eV. Whether the flat cluster of six is the lower gave the observed wetting in 50 of 59 pairs, and wrongly said 'wets' in 9 and 'does not wet' in 0, while guessing that metals alone are wetted gets 50. No nitride, silica or passivated face was among these. A search of twice the effort from another seed, on 5 random pairs of this sort, ended over 0.1 eV lower for 3 of 10 structures and as much higher for 1 (by at most 0.6 eV, or 4% of that one's binding against free atoms).", "doubts": ["Some of these results are doubtful; see the notes after them."], "energies_eV": {"binding per atom, against lone adatoms": {"r²SCAN+rVV10": -0.38, "PBEsol": -0.35, "rev-vdW-DF2": -0.3, "HSE06+D3(BJ)": -0.5}, "energy per atom over the bulk metal": {"r²SCAN+rVV10": 0.43, "PBEsol": 0.17, "rev-vdW-DF2": 0.32}, "binding per atom, against free atoms": {"r²SCAN+rVV10": 4.42, "PBEsol": 5.29, "rev-vdW-DF2": 4.56, "HSE06+D3(BJ)": 3.23}}, "agreement_on_the_sign": {"binding per atom, against lone adatoms": "all 4 methods agree"}, "structures_in_r²SCAN+rVV10": {"surface_cell_ang": [[11.31, 0.0], [0.0, 11.31]], "lowest": {"shape": "a line", "distances_between_neighbours_ang": [2.5], "each_atom's_nearest_in_the_slab_ang": ["Ge 2.30, Ge 2.38, Ge 2.46, Ge 2.47", "Ge 2.21, Ge 2.33, Ge 2.34, Ge 2.36, Ge 2.50, Ge 2.54"], "heights_over_the_clean_slab's_highest_atom_but_H_ang": [-2.12, -1.05], "slab_bonds_parted": {"Ge–Ge": 2}, "largest_move_of_a_slab_atom_but_H_ang": 1.01, "bader_charge_e": -0.4, "atoms'_Hirshfeld_moments_muB": [0.0, 0.0], "moment_of_the_cell_muB": 0.0, "highest_filled_and_lowest_empty_level_on_the_mesh_from_the_vacuum_eV": [-4.84, -4.3], "binding_within_the_cluster_lifted_off_and_frozen_eV": 1.72, "binding_of_that_frozen_cluster_to_the_slab_eV": 7.12, "distance_to_its_periodic_image_ang": 9.8, "atoms_from_its_middle_ang": ["Ni 0.77 0.82 -0.54", "Ni -0.77 -0.82 0.54"], "nearest_slab_atoms_ang": ["Ge -1.13 -0.72 -1.65", "Ge 2.31 2.39 -1.23", "Ge -2.58 0.60 0.15", "Ge -1.53 -3.02 0.86", "Ge 0.84 -2.55 0.57", "Ge 0.48 0.60 -2.88", "Ge 3.08 0.30 0.11", "Ge 0.17 3.15 0.05", "Ge 1.34 -0.39 1.80", "Ge -0.70 1.46 1.65", "Ge -3.38 -1.27 1.70"]}}, "states_in_HSE06+D3(BJ)": {"lowest": {"moment_of_the_cell_muB": 0.0, "highest_filled_and_lowest_empty_level_on_the_mesh_from_the_vacuum_eV": [-4.96, -4.06]}, "clean slab": {"band_edges_from_the_vacuum_on_a_2x2_mesh_through_Gamma_eV": [-5.05, -4.41]}}, "lone_adatom": {"binding_against_the_free_atom_eV": {"r²SCAN+rVV10": 4.8, "PBEsol": 5.63, "rev-vdW-DF2": 4.86, "HSE06+D3(BJ)": 3.73}, "in_r²SCAN+rVV10": {"each_atom's_nearest_in_the_slab_ang": ["Ge 2.40, Ge 2.40, Ge 2.40, Ge 2.42, Ge 2.42, Ge 2.42"], "heights_over_the_clean_slab's_highest_atom_but_H_ang": [-2.34], "largest_move_of_a_slab_atom_but_H_ang": 0.18, "bader_charge_e": -0.17, "atoms'_Hirshfeld_moments_muB": [0.0], "moment_of_the_cell_muB": 0.0, "highest_filled_and_lowest_empty_level_on_the_mesh_from_the_vacuum_eV": [-4.86, -4.42]}}, "free_atom's_unpaired_electrons": {"r²SCAN+rVV10": 2.0, "PBEsol": 2.0, "rev-vdW-DF2": 2.0, "HSE06+D3(BJ)": 2.0}, "bulk_metal_cohesive_energy_eV": {"r²SCAN+rVV10": 4.85, "PBEsol": 5.46, "rev-vdW-DF2": 4.88}, "clean_slab_in_r²SCAN+rVV10": {"band_edges_from_the_vacuum_on_a_2x2_mesh_through_Gamma_eV": [-4.95, -4.65]}, "notes_on_the_results": {"doubts": ["The lone adatom lies 2.3 Å below the slab's highest atom but H, and so in the surface or a hollow of it.", "An atom of the lowest cluster lies 2.1 Å below the slab's highest atom but H, and so in the surface or a hollow of it.", "The cluster that the energies use lies wholly beneath the slab's top layer, so they say nothing of how the metal binds to this surface or wets it.", "On the learned potentials, bonds of the slab parted under 97% of the clusters of four that were let down on it. Such structures are many, so a lower one may well have been missed, for the lone adatom too.", "The program questioned the state or energy of the free atom in rev-vdW-DF2 (unconfirmed_state)."]}, "run_times": ["relaxations with a learned potential, and not DFT, 3 runs (73 to 74 atoms): 4 to 5 s each on one shared H100.", "search for a cluster's structures on the learned potential PET-MAD-S v1.6.0, 2 runs (73 to 74 atoms): 230 to 637 s each on 8 vCPUs (AMD EPYC).", "search for a cluster's structures on the learned potential PET-OMat-S v1.0.0, 2 runs (73 to 74 atoms): 242 to 609 s each on 8 vCPUs (AMD EPYC).", "r²SCAN+rVV10 points of a first look at a cluster, in the DFT code, 11 runs (73 to 74 atoms): 195 to 566 s each on 8 vCPUs (AMD EPYC 9755, Intel Xeon).", "r²SCAN+rVV10 points of a first look at a cluster (first steps chosen on PET-MAD-S v1.6.0, corrected to them), in the DFT code, 3 runs (73 to 74 atoms): 224 to 290 s each on 8 vCPUs (AMD EPYC 9755).", "r²SCAN+rVV10 points of a first look at a cluster (first steps chosen on PET-OMat-S v1.0.0, corrected to them), in the DFT code, 2 runs (73 to 74 atoms): 188 to 299 s each on 8 vCPUs (AMD EPYC 9755).", "r²SCAN+rVV10 points that relax a cluster (first steps chosen on PET-OMat-S v1.0.0, corrected to them), in the DFT code, 2 runs (73 to 74 atoms): 122 to 142 s each on 8 vCPUs (AMD EPYC 9755).", "r²SCAN+rVV10 points that relax a cluster, with the search for lower states (first steps chosen on PET-OMat-S v1.0.0, corrected to them), in the DFT code (74 atoms): 567 s on 16 vCPUs (Intel Xeon).", "search for a cluster's structures at the lone adatom's depth, on the learned potential PET-MAD-S v1.6.0, 2 runs (74 atoms): 90 to 94 s each on 16 vCPUs (AMD EPYC).", "search for a cluster's structures at the lone adatom's depth, on the learned potential PET-OMat-S v1.0.0, 2 runs (74 atoms): 96 to 99 s each on 16 vCPUs (AMD EPYC).", "r²SCAN+rVV10 points of a first look at a cluster (first steps chosen on PET-MAD-S v1.6.0, corrected to them), in the DFT code, 4 runs (74 atoms): 19 to 43 s each on one H100.", "r²SCAN+rVV10 points of a first look at a cluster (first steps chosen on PET-OMat-S v1.0.0, corrected to them), in the DFT code, 4 runs (74 atoms): 17 to 34 s each on one H100.", "r²SCAN+rVV10 points that relax a cluster (first steps chosen on PET-MAD-S v1.6.0, corrected to them), in the DFT code, 2 runs (74 atoms): 23 to 24 s each on one H100.", "PBEsol points that relax a cluster, with the search for lower states (first steps chosen on PET-OMat-S v1.0.0, corrected to them), in the DFT code (74 atoms): 335 s on 16 vCPUs (Intel Xeon).", "rev-vdW-DF2 points that relax a cluster, with the search for lower states (first steps chosen on PET-OMat-S v1.0.0, corrected to them), in the DFT code (74 atoms): 262 s on 16 vCPUs (AMD EPYC).", "HSE06+D3(BJ) single point of a cluster on its slab, with the search for lower states, in the DFT code, 2 runs (73 to 74 atoms): 1,380 to 3,632 s each on 32 vCPUs (AMD EPYC, AMD EPYC 9755).", "r²SCAN+rVV10 single points of a cluster lifted off its slab, with the search for lower states, in the DFT code (2 atoms): 422 s on 8 vCPUs (AMD EPYC 9755).", "r²SCAN+rVV10 relaxation of a clean slab (72 atoms): 172 s on 16 vCPUs (AMD EPYC).", "test of whether clusters break a slab's bonds, on the learned potential PET-MAD-S v1.6.0 (76 atoms): 143 s on 4 vCPUs (Intel Xeon).", "test of whether clusters break a slab's bonds, on the learned potential PET-OMat-S v1.0.0 (76 atoms): 112 s on 4 vCPUs (Intel Xeon).", "drawing of a cluster's random starts, 5 runs (73 to 75 atoms): 2 to 5 s each on 4 vCPUs (Intel Xeon).", "r²SCAN+rVV10 points that relax a cluster, in the DFT code, 2 runs (73 atoms): 65 s each on 8 vCPUs (AMD EPYC 9755).", "r²SCAN+rVV10 points that relax a cluster, with the search for lower states, in the DFT code, 2 runs (73 atoms): 448 to 469 s each on 16 vCPUs (AMD EPYC, Intel Xeon).", "PBEsol relaxation of a clean slab, 2 runs (72 atoms): 30 to 645 s each on 16 vCPUs (AMD EPYC, Intel Xeon).", "PBEsol points that relax a cluster, with the search for lower states, in the DFT code (73 atoms): 185 s on 16 vCPUs (AMD EPYC).", "rev-vdW-DF2 relaxation of a clean slab, 2 runs (72 atoms): 38 to 236 s each on 16 vCPUs (AMD EPYC).", "rev-vdW-DF2 points that relax a cluster, with the search for lower states, in the DFT code (73 atoms): 214 s on 16 vCPUs (AMD EPYC).", "r²SCAN+rVV10 points that relax a cluster, with the search for lower states, in the DFT code (73 atoms): 21 s on one H100.", "PBEsol points that relax a cluster, with the search for lower states, in the DFT code (73 atoms): 22 s on one H100.", "rev-vdW-DF2 points that relax a cluster, with the search for lower states, in the DFT code (73 atoms): 21 s on one H100.", "HSE06+D3(BJ) single point of a cluster on its slab, with the search for lower states, in the DFT code (73 atoms): 59 s on one H100.", "r²SCAN+rVV10 single point of a clean slab, with the search for lower states, in the DFT code (72 atoms): 139 s on 16 vCPUs (AMD EPYC).", "r²SCAN+rVV10 states of a free atom in the DFT code (1 atoms): 150 s on 8 vCPUs (AMD EPYC).", "r²SCAN+rVV10 relaxation of a bulk metal in the DFT code (1 atoms): 9 s on 8 vCPUs (AMD EPYC).", "r²SCAN+rVV10 single point of a clean slab, for its band edges, in the DFT code (72 atoms): 9 s on one H200.", "PBEsol single point of a clean slab, with the search for lower states, in the DFT code (72 atoms): 320 s on 16 vCPUs (Intel Xeon).", "PBEsol states of a free atom in the DFT code (1 atoms): 27 s on 8 vCPUs (AMD EPYC).", "PBEsol relaxation of a bulk metal in the DFT code (1 atoms): 9 s on 8 vCPUs (AMD EPYC).", "rev-vdW-DF2 single point of a clean slab, with the search for lower states, in the DFT code (72 atoms): 114 s on 16 vCPUs (AMD EPYC).", "rev-vdW-DF2 states of a free atom in the DFT code (1 atoms): 324 s on 8 vCPUs (AMD EPYC).", "rev-vdW-DF2 relaxation of a bulk metal in the DFT code (1 atoms): 10 s on 8 vCPUs (AMD EPYC).", "HSE06+D3(BJ) single point of a clean slab, with the search for lower states, in the DFT code (72 atoms): 42 s on one H200.", "HSE06+D3(BJ) states of a free atom in the DFT code (1 atoms): 253 s on 8 vCPUs (AMD EPYC).", "HSE06+D3(BJ) single point of a clean slab, for its band edges, in the DFT code (72 atoms): 19 s on one H200."]}